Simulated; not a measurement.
{"series": "Wet etching by water, helped by HF, with 3 further water molecules: Si–F, with H or SiH₃ on the centre", "what_changes": "the number of SiH₃ groups on the centre", "about": "These values are gathered from the members' own records, and the series may have further members that aren't given here. A pair of members is compared in the methods that have both. The methods disagree on it if two put it in opposite orders, each by more than any stated margin, and it's otherwise too close to tell if one is within that margin. Signs are counted likewise. A percentage is null where the mean size is within the margin. Agreement between methods doesn't show that they're right.", "quantities": [{"quantity": "the free-energy barrier at 25 °C, in kJ/mol, as the largest rise from the separate reactants, their complex or an intermediate", "methods_and_checks": ["Each cluster is a free molecule, whose name gives the bond that breaks after a dash, or as atoms 1 and 2 of its SMILES, and one step's rate isn't a film's etch rate. The functionals' values are def2-TZVPD single points by PySCF 2.15.1, in SMD water unless another continuum is named, on B3LYP-D4's structures, which a learned potential proposed, and with B3LYP-D4's vibrations. Any CCSD(T) is Psi4 1.11's DLPNO, with MP2's correction to the basis limit and ωB97M-V's solvation. The separate reactants are the cluster alone, and the etchant with its waters, each at 1 mol/L but for water, which is pure. Every method's barrier is along the path whose top is the lowest found by ωB97M-V, though it may start from a minimum beside that path, and every method's highest free energy is on that same path, which needn't be the lowest by the other methods. These calculations missed their check against measurements. ωB97M-V's barriers are 13 kJ/mol (17%) off on average for molecules in water, and order 49 of 53 clearly different pairs rightly, but its differences are about as far off as the measured ones are large. Against films' etch rates it's 27 kJ/mol (30%) off for Si, Ge and their compounds, and 44 (54%) too low for metals' oxides. It orders only 24 of 35 clear pairs of films rightly, and wrongly makes nitride faster than silica in dilute HF, and Ge slower than Si in H₂O₂.", "Water's own path also runs in such a bath, so a barrier above water's doesn't mean that this etchant slows the step."], "members": [{"member": "SiH₃–F", "note": "Associative.", "ωB97M-V": 63.6, "PBE0-D3(BJ)": 59.4, "r²SCAN-D4": 56.5, "LC-ωPBE-D3(BJ)": 59.8, "CCSD(T)": 75.3, "ωB97M-V in C-PCM": 67.7}, {"member": "SiH₂(SiH₃)–F", "note": "Associative.", "ωB97M-V": 59.1, "PBE0-D3(BJ)": 59.0, "r²SCAN-D4": 54.8, "LC-ωPBE-D3(BJ)": 56.8, "CCSD(T)": 72.3, "ωB97M-V in C-PCM": 67.3}, {"member": "SiH(SiH₃)₂–F", "note": "Direct.", "ωB97M-V": 67.2, "PBE0-D3(BJ)": 66.4, "r²SCAN-D4": 60.3, "LC-ωPBE-D3(BJ)": 62.9, "CCSD(T)": 85.7, "ωB97M-V in C-PCM": 78.7}, {"member": "Si(SiH₃)₃–F", "note": "Associative.", "ωB97M-V": 68.3, "PBE0-D3(BJ)": 72.1, "r²SCAN-D4": 68.5, "LC-ωPBE-D3(BJ)": 66.2, "CCSD(T)": 88.1, "ωB97M-V in C-PCM": 80.1}], "agreement": {"margin": 4.0, "all methods": {"on_each_member's_sign": {"agree": 4, "disagree": 0}, "on_each_pair's_order": {"agree": 3, "disagree": 0, "too_close_to_tell": 3}}, "PBE0-D3(BJ) against ωB97M-V": {"on_each_member's_sign": {"agree": 4, "disagree": 0}, "on_each_pair's_order": {"agree": 3, "disagree": 0, "too_close_to_tell": 3}, "mean_difference": -0.325, "mean_absolute_difference_as_percent_of_the_mean_size": 3.4, "mean_absolute_difference_in_changes_between_members_as_percent_of_their_mean_size": 79.2}, "r²SCAN-D4 against ωB97M-V": {"on_each_member's_sign": {"agree": 4, "disagree": 0}, "on_each_pair's_order": {"agree": 3, "disagree": 0, "too_close_to_tell": 3}, "mean_difference": -4.53, "mean_absolute_difference_as_percent_of_the_mean_size": 7.2, "mean_absolute_difference_in_changes_between_members_as_percent_of_their_mean_size": 78.5}, "LC-ωPBE-D3(BJ) against ωB97M-V": {"on_each_member's_sign": {"agree": 4, "disagree": 0}, "on_each_pair's_order": {"agree": 3, "disagree": 0, "too_close_to_tell": 3}, "mean_difference": -3.13, "mean_absolute_difference_as_percent_of_the_mean_size": 4.8, "mean_absolute_difference_in_changes_between_members_as_percent_of_their_mean_size": 26.0}, "CCSD(T) against ωB97M-V": {"on_each_member's_sign": {"agree": 4, "disagree": 0}, "on_each_pair's_order": {"agree": 3, "disagree": 0, "too_close_to_tell": 3}, "mean_difference": 15.8, "mean_absolute_difference_as_percent_of_the_mean_size": 24.5, "mean_absolute_difference_in_changes_between_members_as_percent_of_their_mean_size": 94.9}, "ωB97M-V in C-PCM against ωB97M-V": {"on_each_member's_sign": {"agree": 4, "disagree": 0}, "on_each_pair's_order": {"agree": 3, "disagree": 0, "too_close_to_tell": 3}, "mean_difference": 8.9, "mean_absolute_difference_as_percent_of_the_mean_size": 13.8, "mean_absolute_difference_in_changes_between_members_as_percent_of_their_mean_size": 84.6}}}, {"quantity": "the path's highest free energy above the separate reactants at 25 °C, in kJ/mol", "methods_and_checks": ["Each cluster is a free molecule, whose name gives the bond that breaks after a dash, or as atoms 1 and 2 of its SMILES, and one step's rate isn't a film's etch rate. The functionals' values are def2-TZVPD single points by PySCF 2.15.1, in SMD water unless another continuum is named, on B3LYP-D4's structures, which a learned potential proposed, and with B3LYP-D4's vibrations. Any CCSD(T) is Psi4 1.11's DLPNO, with MP2's correction to the basis limit and ωB97M-V's solvation. The separate reactants are the cluster alone, and the etchant with its waters, each at 1 mol/L but for water, which is pure. Every method's barrier is along the path whose top is the lowest found by ωB97M-V, though it may start from a minimum beside that path, and every method's highest free energy is on that same path, which needn't be the lowest by the other methods. These calculations missed their check against measurements. ωB97M-V's barriers are 13 kJ/mol (17%) off on average for molecules in water, and order 49 of 53 clearly different pairs rightly, but its differences are about as far off as the measured ones are large. Against films' etch rates it's 27 kJ/mol (30%) off for Si, Ge and their compounds, and 44 (54%) too low for metals' oxides. It orders only 24 of 35 clear pairs of films rightly, and wrongly makes nitride faster than silica in dilute HF, and Ge slower than Si in H₂O₂.", "Water's own path also runs in such a bath, so a barrier above water's doesn't mean that this etchant slows the step."], "members": [{"member": "SiH₃–F", "ωB97M-V": 63.6, "PBE0-D3(BJ)": 59.4, "r²SCAN-D4": 56.5, "LC-ωPBE-D3(BJ)": 59.8, "CCSD(T)": 75.3, "ωB97M-V in C-PCM": 67.7}, {"member": "SiH₂(SiH₃)–F", "ωB97M-V": 59.1, "PBE0-D3(BJ)": 59.0, "r²SCAN-D4": 54.8, "LC-ωPBE-D3(BJ)": 56.8, "CCSD(T)": 72.3, "ωB97M-V in C-PCM": 67.3}, {"member": "SiH(SiH₃)₂–F", "ωB97M-V": 67.2, "PBE0-D3(BJ)": 66.4, "r²SCAN-D4": 60.3, "LC-ωPBE-D3(BJ)": 62.9, "CCSD(T)": 85.7, "ωB97M-V in C-PCM": 78.7}, {"member": "Si(SiH₃)₃–F", "ωB97M-V": 68.3, "PBE0-D3(BJ)": 72.1, "r²SCAN-D4": 68.5, "LC-ωPBE-D3(BJ)": 66.2, "CCSD(T)": 88.1, "ωB97M-V in C-PCM": 80.1}], "agreement": {"margin": 4.0, "all methods": {"on_each_member's_sign": {"agree": 4, "disagree": 0}, "on_each_pair's_order": {"agree": 3, "disagree": 0, "too_close_to_tell": 3}}, "PBE0-D3(BJ) against ωB97M-V": {"on_each_member's_sign": {"agree": 4, "disagree": 0}, "on_each_pair's_order": {"agree": 3, "disagree": 0, "too_close_to_tell": 3}, "mean_difference": -0.325, "mean_absolute_difference_as_percent_of_the_mean_size": 3.4, "mean_absolute_difference_in_changes_between_members_as_percent_of_their_mean_size": 79.2}, "r²SCAN-D4 against ωB97M-V": {"on_each_member's_sign": {"agree": 4, "disagree": 0}, "on_each_pair's_order": {"agree": 3, "disagree": 0, "too_close_to_tell": 3}, "mean_difference": -4.53, "mean_absolute_difference_as_percent_of_the_mean_size": 7.2, "mean_absolute_difference_in_changes_between_members_as_percent_of_their_mean_size": 78.5}, "LC-ωPBE-D3(BJ) against ωB97M-V": {"on_each_member's_sign": {"agree": 4, "disagree": 0}, "on_each_pair's_order": {"agree": 3, "disagree": 0, "too_close_to_tell": 3}, "mean_difference": -3.13, "mean_absolute_difference_as_percent_of_the_mean_size": 4.8, "mean_absolute_difference_in_changes_between_members_as_percent_of_their_mean_size": 26.0}, "CCSD(T) against ωB97M-V": {"on_each_member's_sign": {"agree": 4, "disagree": 0}, "on_each_pair's_order": {"agree": 3, "disagree": 0, "too_close_to_tell": 3}, "mean_difference": 15.8, "mean_absolute_difference_as_percent_of_the_mean_size": 24.5, "mean_absolute_difference_in_changes_between_members_as_percent_of_their_mean_size": 94.9}, "ωB97M-V in C-PCM against ωB97M-V": {"on_each_member's_sign": {"agree": 4, "disagree": 0}, "on_each_pair's_order": {"agree": 3, "disagree": 0, "too_close_to_tell": 3}, "mean_difference": 8.9, "mean_absolute_difference_as_percent_of_the_mean_size": 13.8, "mean_absolute_difference_in_changes_between_members_as_percent_of_their_mean_size": 84.6}}}]}